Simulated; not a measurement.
{"formula": "CrRh3Zn2", "space_group": "Cmmm", "property": "plasma frequency and Fermi velocity", "method": {"name": "r²SCAN", "program": "The DFT code and BoltzTraP2 26.3.1", "known_error": "In our tests on 28 metals, its plasma frequencies missed the measured ones by 13% in the median and were mostly too high, most of all in the magnets Fe and FeSn, at 1.7 and 2.6 times the measured."}, "notes": ["BoltzTraP2 interpolated the bands from 228 irreducible k-points. The sums over the Fermi surface are at 300 K, without spin–orbit coupling. The plasma frequency is Drude's, unscreened. All electrons are taken to have one mean free path λ, which isn't calculated. Correlations that make electrons heavier are left out.", "These are the figures of the magnetic order that is given, and can change much with that order.", "The remaining notes are on the crystal's structure and ground state.", "r²SCAN can give a metal moments that are too large, or that the real one lacks, and can choose the wrong order."], "values": {"plasma_frequency_eV": 3.52, "rms_fermi_velocity_1e5_m_per_s": 4.48, "resistivity_times_mean_free_path_1e-16_ohm_m2": 18.7, "lowest_plasma_frequency_eV": 3.1, "highest_plasma_frequency_eV": 3.89, "resistivity_times_mean_free_path_along_best_axis_1e-16_ohm_m2": 15.6, "resistivity_times_mean_free_path_along_worst_axis_1e-16_ohm_m2": 23.3}, "structure": {"cell": {"a": 4.219, "b": 12.65, "c": 5.997}, "sites": [["Cr", "4i", 0, 0.1648, 0], ["Rh", "4k", 0, 0, 0.2494], ["Rh", "8n", 0, 0.3321, 0.2475], ["Zn", "2b", 0.5, 0, 0], ["Zn", "2c", 0.5, 0, 0.5], ["Zn", "4j", 0, 0.167, 0.5]], "relaxed_in": "r²SCAN", "starting_structure": "a guess, made by putting other elements into another crystal's structure, and relaxing or resizing it with learned potentials"}, "ground_state": {"method": "r²SCAN", "program": "dft", "energy_above_hull_meV_per_atom": 0, "magnetic_order": "antiferromagnetic"}, "notes_on_the_results": {"notes": ["The plasma frequency is 3.89 eV along a, 3.52 along b and 3.10 along c, with a root mean square of 3.52. On their own k-mesh, these sums have 0.31 states per eV and atom at the Fermi level.", "The resistivity times λ is 15.6 × 10⁻¹⁶ Ω m² along a, 18.8 along b and 23.3 along c, with a harmonic mean of 18.7."]}, "run_times": {"this_property": ["r²SCAN single point with band energies, 3 runs (12 atoms, 540 k-points, spin-polarised): from 39 s (bands at 99 k-points) to 68 s (bands at 320 k-points) on 16 vCPUs (AMD EPYC), summing to 2.5 min.", "BoltzTraP2, band interpolation and Boltzmann transport, 2 runs (12 atoms, 16 bands): 6 s (99 irreducible k-points) and 7 s (228 irreducible k-points) on 4 vCPUs (Intel Xeon).", "Together these used 41 vCPU-minutes."]}}